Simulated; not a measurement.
{"material": "P-4m2 CdZnTe₂(100) [zincblende (110)] on Cmcm BaPdS₂(110)", "family": "junctions of semiconductors and insulators", "design": {"substrate": "BaPdS2", "film": "CdZnTe2", "fit": 1}, "method": "One abrupt interface between two stoichiometric slabs in vacuum, at 0 K, with the film strained to the substrate. Indices are on the axes of each space group's standard setting. Each crystal was relaxed beforehand in r²SCAN+rVV10 in VASP. The learned potential PET-MAD ranked its faces and endings, and with D3 chose the arrangement, and but for magnetic metals and some other magnets set the film's thinning and inner displacements and each slab's far face, which DFT holds as they are. r²SCAN+rVV10 in our DFT code (PAW, 480 eV, dipole correction) relaxed up to 6 Å on each side of the interface, and the same atoms of each slab alone, for up to three pairs of endings. The values are those of the pair with the highest work of separation less the cost of its two cuts, which is the potential's less what the bare slabs gain in DFT. Band edges are those of the unstrained bulk crystals in HSE06, plus any spin–orbit shift from r²SCAN in VASP, lined up by the atoms' potentials in each slab's middle, and followed to the interface along any field there.", "check_against_measurements": {"summary": "The valence offsets were compared with published measurements on 103 pairs, whatever face was measured, and the conduction offsets on 40, many of them derived from measured gaps. They were 0.91 and 0.93 eV off (root mean square). Half of the valence offsets were within 0.38 eV, but 19 missed by over 1 eV, and the worst by 3.9 eV. Sorted afterwards, those with a face that is said to be made neutral by a partly filled plane, or with a warning of a field, did no better than predicting no change, and those with a gap of over 6 eV were about 1.2 eV off. The work and the dipole are unchecked. About a fifth of the library was added after this comparison: most of its magnets, ordered alloys and semimetals, every crystal of over 24 atoms, and those with Pr, Nd or a noble gas.", "properties": {"valence offset": {"bar": "missed, with a mean error in a change of 0.92 eV, against a bar of 0.35 and 1.76 for predicting no change", "least_change_taken_as_resolved": "0.95 eV"}, "conduction offset": {"bar": "missed, with a mean error in a change of 0.70 eV, against a bar of 0.35 and 1.42 for predicting no change", "least_change_taken_as_resolved": "0.95 eV"}}}, "warnings": ["Under this face, CdZnTe₂'s ordered cell has planes with unlike shares of Cd and Zn, where a random alloy's are alike. So its bare levels and the values belong to this ordering and ending, and needn't be the alloy's.", "CdZnTe₂ is a small ordered cell, which stands for a crystal whose mixed atoms are usually disordered. Its gap and band edges may differ from a random one's by a few tenths of an eV.", "Nothing tests how far the two crystals would react in time, or whether this interface could be grown. Other faces, endings or oxygen contents can give very different values."], "substrate": {"formula": "BaPdS2", "space_group": "Cmcm", "lattice_lengths_A": [6.777, 10.667, 5.605], "face": "(110)", "cells_in_the_ending": 1, "outer_planes_before_relaxing": "BaS, S at 1.2 Å, Pd₂ at 2.0 Å, S at 2.8 Å", "on_the_relaxed_bare_face": "each element's outermost atom lies at a depth of 0.0 Å for S, 0.2 Å for Ba and 1.9 Å for Pd", "hse06_gap_eV": 1.2, "r2scan_rvv10_gap_without_spin_orbit_coupling_eV": 0.33, "spin_orbit_coupling_included": true, "bare_ionisation_energy_eV": 4.14, "bare_electron_affinity_eV": 2.94}, "film": {"formula": "CdZnTe2", "space_group": "P-4m2", "lattice_lengths_A": [4.431, 4.431, 6.381], "face": "(100)", "cells_in_the_ending": 1, "outer_planes_before_relaxing": "CdTe, ZnTe at 2.2 Å", "on_the_relaxed_bare_face": "each element's outermost atom lies at a depth of 0.0 Å for Te, 0.7 Å for Cd and 2.3 Å for Zn", "note": "The lattice lengths are the unstrained crystal's, and the bare levels the strained film's.", "hse06_gap_eV": 1.53, "r2scan_rvv10_gap_without_spin_orbit_coupling_eV": 1.36, "spin_orbit_coupling_included": true, "bare_ionisation_energy_eV": 5.31, "bare_electron_affinity_eV": 3.78}, "fit": "5 cells of CdZnTe₂(100) on 4 of BaPdS₂(110), with [001] along [1-10], in 141.7 Å² and 228 atoms; the film is strained by +1.2% and −1.0% in the plane and +0.2% along its normal", "values": {"valence_offset_eV": 0.5, "conduction_offset_eV": 0.83, "work_of_separation_J_per_m2": 0.49, "shortest_distance_across_A": 2.6, "interface_dipole_eV": 1.67, "alignment": "staggered (type II), with the lower conduction edge in BaPdS₂ and the higher valence edge in CdZnTe₂"}, "standard_errors": {}, "definitions": {"valence_offset_eV": "The film's valence edge less the substrate's.", "conduction_offset_eV": "The film's conduction edge less the substrate's.", "work_of_separation_J_per_m2": "The energy to part the interface into two relaxed slabs, with the film still strained.", "shortest_distance_across_A": "The shortest distance between an atom of the substrate and one of the film.", "interface_dipole_eV": "How far joining raises the film's levels against the substrate's, from where a common vacuum level puts them."}, "search": ["the learned potential PET-MAD, with D3's dispersion, relaxed 32 placings of 2 pairs of endings, and has a work of separation of 0.49 J/m² for this one", "BaPdS₂ ends, before relaxing and in one cell of its face, in BaS, S at 1.2 Å, Pd₂ at 2.0 Å, S at 2.8 Å", "CdZnTe₂ ends, before relaxing and in one cell of its face, in CdTe, ZnTe at 2.2 Å", "CdZnTe₂'s indices are on its ordered cell's axes, and its (100) is the (110) face of its parent zincblende"], "other_endings": ["in the same DFT with CdZnTe₂ ending in ZnTe, CdTe at 2.2 Å, which ranks 0.11 J/m² behind: valence offset +0.13 eV, conduction offset +0.46 eV, dipole +1.43 eV and work of separation 0.38 J/m², with a bare ionisation energy of 5.43 eV for CdZnTe₂ and Zn–S nearest across (its joined cell's furthest atom, of Zn, moved 0.83 Å)"], "bonding": "shortest distance across 2.60 Å (Cd–S, the film's atom first); contacts within 1.17 times their covalent radii and 0.7 Å of both atoms' shortest: Cd–S 3.5 per nm² at 2.60–2.80 Å, Te–Ba 4.2 per nm² at 3.36–3.81 Å", "structure": {"cell_A": [[0.0, 6.319, 0.0], [-22.419, 0.0, 0.0], [0.0, 0.0, 57.6]], "symbols": "Ba S S Pd Pd S S Ba Ba S S Pd Pd S S Ba Ba S S Pd Pd S S Ba Ba S S Pd Pd S S Ba Ba S S Pd Pd S S Ba Ba S S Pd Pd S S Ba Ba S S Pd Pd S S Ba Ba S S Pd Pd S S Ba Ba S S Pd Pd S S Ba Ba S S Pd Pd S S Ba Ba S S Pd Pd S S Ba Ba S S Pd Pd S S Ba Ba S S Pd Pd S S Ba Ba S S Pd Pd S S Ba Ba S S Pd Pd S S Ba Ba S S Pd Pd S S Ba Zn Te Cd Te Zn Te Cd Te Zn Te Cd Te Zn Te Cd Te Zn Te Cd Te Zn Te Cd Te Zn Te Cd Te Zn Te Cd Te Zn Te Cd Te Zn Te Cd Te Zn Te Cd Te Zn Te Cd Te Zn Te Cd Te Zn Te Cd Te Zn Te Cd Te Zn Te Cd Te Zn Te Cd Te Zn Te Cd Te Zn Te Cd Te Zn Te Cd Te Zn Te Cd Te Zn Te Cd Te Zn Te Cd Te Zn Te Cd Te Zn Te Cd Te", "substrate_atoms": 128, "positions_from_the_learned_potential_A": [[-12.61, 1.13, 7.2], [-12.61, 4.35, 6.99], [-15.41, 6.27, 8.02], [-14.02, 4.51, 8.87], [-16.8, 4.5, 8.87], [-12.61, 2.8, 9.74], [-15.41, 4.59, 10.82], [-15.41, 1.38, 10.92], [-12.61, 4.12, 12.63], [-12.61, 0.94, 12.72], [-15.41, 2.68, 13.82], [-14.01, 0.95, 14.63], [-16.81, 0.95, 14.63], [-12.61, 5.54, 15.43], [-15.41, 0.96, 16.53], [-15.41, 4.1, 16.62], [-12.61, 0.49, 18.35], [-12.61, 3.63, 18.44], [-15.41, 5.36, 19.54], [-14.01, 3.63, 20.35], [-16.81, 3.63, 20.35], [-12.61, 1.9, 21.15], [-15.41, 3.64, 22.25], [-15.41, 0.46, 22.34], [-12.57, 3.2, 24.03], [-12.55, 0.0, 24.08], [-15.42, 1.79, 25.26], [-13.91, 0.07, 26.04], [-16.76, 0.21, 26.46], [-12.49, 4.66, 26.87], [-15.02, 0.31, 28.05], [-15.15, 3.5, 27.85], [-7.0, 1.13, 7.2], [-7.01, 4.35, 6.99], [-9.81, 6.27, 8.02], [-8.41, 4.51, 8.87], [-11.2, 4.5, 8.87], [-7.0, 2.8, 9.74], [-9.81, 4.59, 10.82], [-9.81, 1.38, 10.92], [-7.01, 4.12, 12.63], [-7.01, 0.94, 12.72], [-9.81, 2.68, 13.82], [-8.41, 0.95, 14.63], [-11.21, 0.95, 14.63], [-7.01, 5.54, 15.43], [-9.81, 0.96, 16.53], [-9.81, 4.1, 16.62], [-7.01, 0.49, 18.35], [-7.01, 3.63, 18.44], [-9.81, 5.36, 19.54], [-8.41, 3.63, 20.35], [-11.21, 3.63, 20.35], [-7.01, 1.9, 21.15], [-9.81, 3.64, 22.25], [-9.81, 0.46, 22.34], [-7.0, 3.19, 24.01], [-7.0, 6.31, 24.03], [-9.77, 1.84, 25.19], [-8.36, 0.08, 25.99], [-11.15, 0.09, 26.03], [-7.0, 4.66, 26.82], [-9.7, 0.22, 27.88], [-9.67, 3.42, 27.84], [-1.4, 1.13, 7.2], [-1.4, 4.35, 6.99], [-4.2, 6.27, 8.02], [-2.81, 4.51, 8.87], [-5.59, 4.5, 8.87], [-1.4, 2.8, 9.74], [-4.2, 4.59, 10.82], [-4.2, 1.38, 10.92], [-1.4, 4.12, 12.63], [-1.4, 0.94, 12.72], [-4.2, 2.68, 13.82], [-2.8, 0.95, 14.63], [-5.6, 0.95, 14.63], [-1.4, 5.54, 15.43], [-4.2, 0.96, 16.53], [-4.2, 4.1, 16.62], [-1.4, 0.49, 18.35], [-1.4, 3.63, 18.44], [-4.2, 5.36, 19.54], [-2.8, 3.63, 20.35], [-5.6, 3.63, 20.35], [-1.4, 1.9, 21.15], [-4.2, 3.64, 22.25], [-4.2, 0.46, 22.34], [-1.44, 3.19, 24.04], [-1.45, 6.31, 24.08], [-4.23, 1.84, 25.2], [-2.85, 0.09, 26.03], [-5.63, 0.07, 25.99], [-1.51, 4.67, 26.87], [-4.3, 0.21, 27.89], [-4.33, 3.42, 27.85], [-18.21, 1.13, 7.2], [-18.22, 4.35, 6.99], [-21.01, 6.27, 8.02], [-19.62, 4.51, 8.87], [-22.41, 4.5, 8.87], [-18.21, 2.8, 9.74], [-21.02, 4.59, 10.82], [-21.02, 1.38, 10.92], [-18.22, 4.12, 12.63], [-18.22, 0.94, 12.72], [-21.02, 2.68, 13.82], [-19.62, 0.95, 14.63], [0.0, 0.95, 14.63], [-18.22, 5.54, 15.43], [-21.02, 0.96, 16.53], [-21.02, 4.1, 16.62], [-18.22, 0.49, 18.35], [-18.22, 3.63, 18.44], [-21.02, 5.36, 19.54], [-19.62, 3.63, 20.35], [0.0, 3.63, 20.35], [-18.22, 1.9, 21.15], [-21.02, 3.64, 22.25], [-21.02, 0.46, 22.34], [-18.22, 3.09, 24.09], [-18.22, 6.2, 24.58], [-21.01, 1.8, 25.26], [-19.67, 0.22, 26.47], [-0.09, 0.07, 26.04], [-18.22, 5.19, 27.78], [-21.41, 0.32, 28.05], [-21.26, 3.52, 27.85], [-11.48, 4.02, 49.83], [-9.23, 5.14, 50.61], [-9.23, 0.37, 48.26], [-11.48, 2.09, 48.1], [-11.47, 3.61, 45.94], [-9.23, 5.05, 45.94], [-9.23, 0.46, 43.72], [-11.48, 2.15, 43.72], [-11.47, 3.61, 41.5], [-9.23, 5.05, 41.5], [-9.23, 0.46, 39.27], [-11.48, 2.15, 39.27], [-11.47, 3.61, 37.05], [-9.23, 5.05, 37.05], [-9.22, 0.4, 34.77], [-11.46, 2.13, 34.85], [-11.55, 3.56, 32.64], [-9.27, 4.99, 32.52], [-9.33, 0.59, 30.5], [-11.66, 2.19, 30.42], [-15.96, 4.02, 49.83], [-13.72, 5.14, 50.61], [-13.72, 0.37, 48.26], [-15.96, 2.09, 48.1], [-15.96, 3.61, 45.94], [-13.72, 5.05, 45.94], [-13.72, 0.46, 43.72], [-15.96, 2.15, 43.72], [-15.96, 3.61, 41.5], [-13.72, 5.05, 41.5], [-13.72, 0.46, 39.27], [-15.96, 2.15, 39.27], [-15.96, 3.61, 37.05], [-13.72, 5.05, 37.05], [-13.69, 0.41, 34.8], [-15.93, 2.11, 34.94], [-16.09, 3.61, 32.83], [-13.8, 4.99, 32.59], [-13.97, 0.63, 30.61], [-16.26, 2.13, 30.72], [-20.45, 4.02, 49.83], [-18.2, 5.14, 50.61], [-18.2, 0.37, 48.26], [-20.44, 2.09, 48.1], [-20.44, 3.61, 45.94], [-18.2, 5.05, 45.94], [-18.2, 0.46, 43.72], [-20.44, 2.15, 43.72], [-20.44, 3.61, 41.5], [-18.2, 5.05, 41.5], [-18.2, 0.46, 39.27], [-20.44, 2.15, 39.27], [-20.44, 3.61, 37.05], [-18.2, 5.05, 37.05], [-18.2, 0.49, 34.86], [-20.47, 2.11, 34.94], [-20.32, 3.62, 32.83], [-18.21, 5.14, 32.62], [-18.21, 0.13, 30.06], [-20.15, 2.13, 30.72], [-2.51, 4.02, 49.83], [-0.27, 5.14, 50.61], [-0.26, 0.37, 48.26], [-2.51, 2.09, 48.1], [-2.51, 3.61, 45.94], [-0.27, 5.05, 45.94], [-0.27, 0.46, 43.72], [-2.51, 2.15, 43.72], [-2.51, 3.61, 41.5], [-0.27, 5.05, 41.5], [-0.27, 0.46, 39.27], [-2.51, 2.15, 39.27], [-2.51, 3.61, 37.05], [-0.27, 5.05, 37.05], [-0.29, 0.41, 34.79], [-2.53, 2.13, 34.85], [-2.45, 3.56, 32.64], [-0.19, 4.99, 32.58], [-0.04, 0.63, 30.61], [-2.34, 2.19, 30.42], [-6.99, 4.02, 49.83], [-4.75, 5.14, 50.61], [-4.75, 0.37, 48.26], [-6.99, 2.09, 48.1], [-6.99, 3.61, 45.94], [-4.75, 5.05, 45.94], [-4.75, 0.46, 43.72], [-6.99, 2.15, 43.72], [-6.99, 3.61, 41.5], [-4.75, 5.05, 41.5], [-4.75, 0.46, 39.27], [-6.99, 2.15, 39.27], [-6.99, 3.61, 37.05], [-4.75, 5.05, 37.05], [-4.76, 0.4, 34.77], [-7.0, 2.14, 34.81], [-7.0, 3.52, 32.53], [-4.73, 4.99, 32.52], [-4.66, 0.59, 30.5], [-7.0, 2.19, 30.27]], "relaxed_positions_A": [[-12.61, 1.13, 7.2], [-12.61, 4.35, 6.99], [-15.41, 6.27, 8.02], [-14.02, 4.51, 8.87], [-16.8, 4.5, 8.87], [-12.61, 2.8, 9.74], [-15.41, 4.59, 10.82], [-15.41, 1.38, 10.92], [-12.61, 4.12, 12.63], [-12.61, 0.94, 12.72], [-15.41, 2.68, 13.82], [-14.01, 0.95, 14.63], [-16.81, 0.95, 14.63], [-12.61, 5.54, 15.43], [-15.41, 0.96, 16.53], [-15.41, 4.1, 16.62], [-12.61, 0.49, 18.35], [-12.61, 3.63, 18.44], [-15.41, 5.36, 19.54], [-14.01, 3.63, 20.35], [-16.81, 3.63, 20.35], [-12.61, 1.9, 21.15], [-15.41, 3.64, 22.25], [-15.41, 0.46, 22.34], [-12.55, 3.19, 24.06], [-12.56, -0.01, 24.08], [-15.44, 1.76, 25.26], [-13.93, 0.04, 26.02], [-16.76, 0.22, 26.48], [-12.5, 4.66, 26.87], [-15.01, 0.28, 28.04], [-15.15, 3.47, 27.85], [-7.0, 1.13, 7.2], [-7.01, 4.35, 6.99], [-9.81, 6.27, 8.02], [-8.41, 4.51, 8.87], [-11.2, 4.5, 8.87], [-7.0, 2.8, 9.74], [-9.81, 4.59, 10.82], [-9.81, 1.38, 10.92], [-7.01, 4.12, 12.63], [-7.01, 0.94, 12.72], [-9.81, 2.68, 13.82], [-8.41, 0.95, 14.63], [-11.21, 0.95, 14.63], [-7.01, 5.54, 15.43], [-9.81, 0.96, 16.53], [-9.81, 4.1, 16.62], [-7.01, 0.49, 18.35], [-7.01, 3.63, 18.44], [-9.81, 5.36, 19.54], [-8.41, 3.63, 20.35], [-11.21, 3.63, 20.35], [-7.01, 1.9, 21.15], [-9.81, 3.64, 22.25], [-9.81, 0.46, 22.34], [-7.0, 3.19, 24.03], [-7.0, 6.32, 24.05], [-9.78, 1.82, 25.19], [-8.38, 0.07, 25.99], [-11.17, 0.08, 26.03], [-7.0, 4.67, 26.84], [-9.72, 0.18, 27.87], [-9.66, 3.39, 27.84], [-1.4, 1.13, 7.2], [-1.4, 4.35, 6.99], [-4.2, 6.27, 8.02], [-2.81, 4.51, 8.87], [-5.59, 4.5, 8.87], [-1.4, 2.8, 9.74], [-4.2, 4.59, 10.82], [-4.2, 1.38, 10.92], [-1.4, 4.12, 12.63], [-1.4, 0.94, 12.72], [-4.2, 2.68, 13.82], [-2.8, 0.95, 14.63], [-5.6, 0.95, 14.63], [-1.4, 5.54, 15.43], [-4.2, 0.96, 16.53], [-4.2, 4.1, 16.62], [-1.4, 0.49, 18.35], [-1.4, 3.63, 18.44], [-4.2, 5.36, 19.54], [-2.8, 3.63, 20.35], [-5.6, 3.63, 20.35], [-1.4, 1.9, 21.15], [-4.2, 3.64, 22.25], [-4.2, 0.46, 22.34], [-1.45, 3.19, 24.06], [-1.45, 6.31, 24.08], [-4.22, 1.82, 25.19], [-2.84, 0.08, 26.03], [-5.63, 0.07, 25.99], [-1.5, 4.66, 26.87], [-4.28, 0.18, 27.87], [-4.34, 3.39, 27.84], [-18.21, 1.13, 7.2], [-18.22, 4.35, 6.99], [-21.01, 6.27, 8.02], [-19.62, 4.51, 8.87], [-22.41, 4.5, 8.87], [-18.21, 2.8, 9.74], [-21.02, 4.59, 10.82], [-21.02, 1.38, 10.92], [-18.22, 4.12, 12.63], [-18.22, 0.94, 12.72], [-21.02, 2.68, 13.82], [-19.62, 0.95, 14.63], [0.0, 0.95, 14.63], [-18.22, 5.54, 15.43], [-21.02, 0.96, 16.53], [-21.02, 4.1, 16.62], [-18.22, 0.49, 18.35], [-18.22, 3.63, 18.44], [-21.02, 5.36, 19.54], [-19.62, 3.63, 20.35], [0.0, 3.63, 20.35], [-18.22, 1.9, 21.15], [-21.02, 3.64, 22.25], [-21.02, 0.46, 22.34], [-18.21, 3.09, 24.1], [-18.21, 6.23, 24.61], [-20.99, 1.77, 25.26], [-19.66, 0.23, 26.48], [-0.07, 0.04, 26.02], [-18.21, 5.18, 27.78], [-21.42, 0.28, 28.04], [-21.26, 3.48, 27.85], [-11.48, 4.03, 49.84], [-9.24, 5.15, 50.62], [-9.24, 0.38, 48.27], [-11.48, 2.1, 48.1], [-11.48, 3.62, 45.94], [-9.24, 5.06, 45.94], [-9.24, 0.47, 43.72], [-11.48, 2.16, 43.72], [-11.48, 3.62, 41.5], [-9.24, 5.06, 41.5], [-9.24, 0.47, 39.28], [-11.48, 2.16, 39.28], [-11.48, 3.62, 37.06], [-9.24, 5.06, 37.06], [-9.22, 0.4, 34.77], [-11.46, 2.13, 34.86], [-11.55, 3.55, 32.64], [-9.26, 4.99, 32.52], [-9.34, 0.59, 30.5], [-11.66, 2.19, 30.42], [-15.97, 4.03, 49.84], [-13.72, 5.15, 50.62], [-13.72, 0.38, 48.27], [-15.96, 2.1, 48.1], [-15.96, 3.62, 45.94], [-13.72, 5.06, 45.94], [-13.72, 0.47, 43.72], [-15.96, 2.16, 43.72], [-15.96, 3.62, 41.5], [-13.72, 5.06, 41.5], [-13.72, 0.47, 39.28], [-15.96, 2.16, 39.28], [-15.96, 3.62, 37.06], [-13.72, 5.06, 37.06], [-13.69, 0.41, 34.8], [-15.93, 2.11, 34.96], [-16.1, 3.61, 32.84], [-13.8, 4.98, 32.59], [-13.96, 0.62, 30.61], [-16.26, 2.13, 30.72], [-20.45, 4.03, 49.84], [-18.21, 5.15, 50.62], [-18.2, 0.38, 48.27], [-20.45, 2.1, 48.1], [-20.45, 3.62, 45.94], [-18.2, 5.06, 45.94], [-18.2, 0.47, 43.72], [-20.45, 2.16, 43.72], [-20.45, 3.62, 41.5], [-18.2, 5.06, 41.5], [-18.2, 0.47, 39.28], [-20.45, 2.16, 39.28], [-20.45, 3.62, 37.06], [-18.2, 5.06, 37.06], [-18.2, 0.5, 34.86], [-20.48, 2.11, 34.96], [-20.32, 3.61, 32.84], [-18.21, 5.15, 32.63], [-18.21, 0.13, 30.06], [-20.16, 2.13, 30.72], [-2.51, 4.03, 49.84], [-0.27, 5.15, 50.62], [-0.27, 0.38, 48.27], [-2.51, 2.1, 48.1], [-2.51, 3.62, 45.94], [-0.27, 5.06, 45.94], [-0.27, 0.47, 43.72], [-2.51, 2.16, 43.72], [-2.51, 3.62, 41.5], [-0.27, 5.06, 41.5], [-0.27, 0.47, 39.28], [-2.51, 2.16, 39.28], [-2.51, 3.62, 37.06], [-0.27, 5.06, 37.06], [-0.3, 0.41, 34.8], [-2.53, 2.13, 34.86], [-2.45, 3.55, 32.64], [-0.2, 4.99, 32.58], [-0.04, 0.63, 30.61], [-2.34, 2.19, 30.42], [-7.0, 4.03, 49.84], [-4.75, 5.15, 50.62], [-4.75, 0.38, 48.27], [-7.0, 2.1, 48.1], [-7.0, 3.62, 45.94], [-4.75, 5.06, 45.94], [-4.75, 0.47, 43.72], [-7.0, 2.16, 43.72], [-7.0, 3.62, 41.5], [-4.75, 5.06, 41.5], [-4.75, 0.47, 39.28], [-7.0, 2.16, 39.28], [-7.0, 3.62, 37.06], [-4.75, 5.06, 37.06], [-4.77, 0.4, 34.77], [-7.0, 2.15, 34.81], [-7.0, 3.52, 32.53], [-4.73, 4.99, 32.52], [-4.66, 0.59, 30.5], [-7.0, 2.18, 30.27]], "largest_force_eV_per_A": 0.029}, "run_times": ["structure search with the learned potential PET-MAD and D3 (228 atoms): 553 s on 16 vCPUs (AMD EPYC).", "r²SCAN+rVV10 potentials and edges of a bulk crystal in our DFT code, 2 runs (4 to 8 atoms): 5 to 9 s each on 16 vCPUs (AMD EPYC, Intel Xeon).", "HSE06 band edges of a bulk crystal in our DFT code, 2 runs (4 to 8 atoms): 8 to 12 s each on 16 vCPUs (AMD EPYC).", "r²SCAN+rVV10 relaxation of a slab in our DFT code, 2 runs (228 atoms): 612 to 1,105 s each on 60 vCPUs (Intel Xeon).", "r²SCAN+rVV10 single point of a slab in our DFT code, 2 runs (228 atoms): 338 to 434 s each on 60 vCPUs (Intel Xeon).", "r²SCAN+rVV10 relaxation of a slab in our DFT code, 3 runs (100 to 128 atoms): 227 to 402 s each on 16 vCPUs (Intel Xeon).", "r²SCAN+rVV10 single point of a slab in our DFT code, 3 runs (100 to 128 atoms): 180 to 213 s each on 16 vCPUs (Intel Xeon)."]}